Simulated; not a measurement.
{"material": "I4/mmm SrGa₄(112) on I-43m Li₃NbO₄(110)", "family": "metals on semiconductors and insulators", "design": {"substrate": "Li3NbO4", "film": "SrGa4", "fit": 1}, "method": "One abrupt interface between two stoichiometric slabs in vacuum, at 0 K, with the film strained to the substrate. Indices are on the axes of each space group's standard setting. Each crystal was relaxed beforehand in r²SCAN+rVV10 in VASP. The learned potential PET-MAD ranked its faces and endings, and with D3 chose the arrangement, and but for magnetic metals and some other magnets set the film's thinning and inner displacements and each slab's far face, which DFT holds as they are. r²SCAN+rVV10 in our DFT code (PAW, 480 eV, dipole correction) relaxed up to 6 Å on each side of the interface, and the same atoms of each slab alone, for up to three pairs of endings. The values are those of the pair with the highest work of separation less the cost of its two cuts, which is the potential's less what the bare slabs gain in DFT. Band edges are those of the unstrained bulk crystals in HSE06, plus any spin–orbit shift from r²SCAN in VASP, lined up by the atoms' potentials in each slab's middle, and followed to the interface along any field there.", "check_against_measurements": {"summary": "The barriers were compared with published measurements on 249 pairs, whatever face was measured and with a pair's two barriers related by its measured gap, and were 0.45 eV off for electrons and 0.53 for holes (root mean square), with the largest misses on wide gaps. Their differences between two substrates under one metal beat predicting none, though for electrons only narrowly without the gaps of over 5 eV, but those between two metals on one substrate didn't: they were 0.44 eV off against 0.38, though 70% of those measured at 0.2 eV or more had the right sign. The works were compared with those of 62 pairs, mostly from liquid drops on ceramics or glass and then raised by 28% (the median by which the solid metals' calculated surface energies exceed their liquids' measured surface tensions), and were 0.76 J/m² too high on average, most of all on nitrides, SiC and diamond, and their differences were worse than predicting none (1.04 against 0.54 J/m²). The dipole is unchecked. Where two metals' barriers were calculated to differ by 0.65 eV or more, the measured difference was typically a third of that, so a ranking of metals is the calculation's, and may not hold in real contacts. The 25 electron barriers that were calculated at 0.6 eV or less, with 1.5 eV or more for holes, were 0.5 eV too low on average. About a fifth of the library was added after this comparison: most of its magnets, ordered alloys and semimetals, every crystal of over 24 atoms, and those with Pr, Nd or a noble gas. Eleven electron barriers with those metals, seven of them Cr's, were then 0.77 eV off, or 0.43 without Cr on BN, which was 2.2 eV too low. Three more were stopped unfinished.", "properties": {"electron barrier": {"bar": "missed, with an error in a change of substrate of 0.63 eV, against a bar of 0.40 and 1.31 for predicting no change", "least_change_taken_as_resolved": "0.65 eV"}, "hole barrier": {"bar": "missed, with an error in a change of substrate of 0.80 eV, against a bar of 0.40 and 1.71 for predicting no change", "least_change_taken_as_resolved": "0.8 eV"}}, "failed": {"a barrier's change between two metals on one substrate": "an error of 0.44 eV, against a bar of 0.40 and 0.38 for predicting no change", "work of separation": "an error in a change of 1.04 J/m², against a bar of 0.45 and 0.54 for predicting no change"}}, "known_limit": "Against measurements of liquid metals on crystals with a gap, this method's works of separation did worse than predicting no change. They are those of ideal, clean faces, and can be many times the measured ones, above all on diamond, SiC and nitrides.", "warnings": ["Only those faces of Li₃NbO₄ that have small cells were tried, so it may have one of lower energy.", "Nothing tests how far the two crystals would react in time, or whether this interface could be grown. Other faces, endings or oxygen contents can give very different values."], "caution": "Some of these results are doubtful; see the notes after them.", "substrate": {"formula": "Li3NbO4", "space_group": "I-43m", "lattice_lengths_A": [8.359, 8.359, 8.359], "face": "(110)", "cells_in_the_ending": 1, "outer_planes_before_relaxing": "Li₂O₂, Li₃NbO₃ at 1.5 Å, O at 1.7 Å (the cut goes through a plane of Li₄O₄, and leaves it partly filled, with Li₂O₂)", "on_the_relaxed_bare_face": "each element's outermost atom lies at a depth of 0.0 Å for O, 0.1 Å for Li and 1.1 Å for Nb", "hse06_gap_eV": 5.48, "r2scan_rvv10_gap_without_spin_orbit_coupling_eV": 4.44, "spin_orbit_coupling_included": true, "bare_ionisation_energy_eV": 7.27, "bare_electron_affinity_eV": 1.78}, "film": {"formula": "SrGa4", "space_group": "I4/mmm", "lattice_lengths_A": [4.405, 4.405, 10.643], "face": "(112)", "cells_in_the_ending": 1, "outer_planes_before_relaxing": "Ga, SrGa₂ at 0.6 Å, Ga at 1.3 Å, Ga at 2.7 Å", "on_the_relaxed_bare_face": "each element's outermost atom lies at a depth of 0.0 Å for Ga and 0.4 Å for Sr", "note": "The lattice lengths are the unstrained crystal's, and the bare levels the strained film's.", "bare_work_function_eV": 3.85}, "fit": "4 cells of SrGa₄(112) on 3 of Li₃NbO₄(110), with [11-1] along [1-10], in 148.2 Å² and 388 atoms; the film is strained by +0.6% and −4.1% in the plane and +1.5% along its normal", "values": {"electron_barrier_eV": 1.06, "hole_barrier_eV": 4.42, "work_of_separation_J_per_m2": 0.7, "shortest_distance_across_A": 2.04, "interface_dipole_eV": 1.0}, "standard_errors": {"work_of_separation_J_per_m2": 0.05, "electron_barrier_eV": 0.04, "hole_barrier_eV": 0.04, "interface_dipole_eV": 0.03, "shortest_distance_across_A": 0.02}, "definitions": {"electron_barrier_eV": "The substrate's conduction edge less the Fermi level.", "hole_barrier_eV": "The Fermi level less the substrate's valence edge.", "work_of_separation_J_per_m2": "The energy to part the interface into two relaxed slabs, with the film still strained.", "shortest_distance_across_A": "The shortest distance between an atom of the substrate and one of the film.", "interface_dipole_eV": "How far joining raises the film's levels against the substrate's, from where a common vacuum level puts them.", "standard_errors": "Rough allowances for tied endings, a field in a slab, charge in r²SCAN's bands or a semimetal's gap on the k-mesh. They aren't statistical, and leave out the method's own error."}, "search": ["the learned potential PET-MAD, with D3's dispersion, relaxed 48 placings of 2 pairs of endings, and has a work of separation of 0.84 J/m² for this one", "Li₃NbO₄ ends, before relaxing and in one cell of its face, in Li₂O₂, Li₃NbO₃ at 1.5 Å, O at 1.7 Å (the cut goes through a plane of Li₄O₄, and leaves it partly filled, with Li₂O₂)", "SrGa₄ ends, before relaxing and in one cell of its face, in Ga, SrGa₂ at 0.6 Å, Ga at 1.3 Å, Ga at 2.7 Å"], "other_endings": ["in the same DFT with Li₃NbO₄ ending in Li₂O₂, Li₃NbO₃ at 1.4 Å, O at 1.5 Å, Li₂Nb₂O₄ at 2.9 Å (the cut goes through a plane of Li₄O₄, and leaves it partly filled, with Li₂O₂), which ranks 0.00 J/m² behind: electron barrier 1.14 eV, hole barrier 4.34 eV, dipole +0.95 eV and work of separation 0.59 J/m², with a bare ionisation energy of 7.25 eV for Li₃NbO₄ and Ga–O nearest across (its joined cell's furthest atom, of Sr, moved 1.36 Å; less sure, for a rearranged joined cell)", "another pair of endings ties with the first, in this ranking or in the potential's alone, so its values could have come first"], "bonding": "shortest distance across 2.04 Å (Ga–O, the film's atom first); contacts within 1.17 times their covalent radii and 0.7 Å of both atoms' shortest: Ga–O 1.3 per nm² at 2.04–2.10 Å, Sr–O 2.7 per nm² at 2.50–2.63 Å, Ga–Li 4.0 per nm² at 2.53–2.92 Å, Sr–Li 1.3 per nm² at 3.22–3.32 Å", "structure": {"cell_A": [[-9.653, 6.825, 0.0], [-2.413, -13.651, 0.0], [0.0, 0.0, 44.8]], "symbols": "Li O O Li Nb Li Li O Li O O O Li Li Nb Nb O O O O O O O Li O Li Li Nb Li Li O O O O Li Li Nb Li Li O Li O O O Li Li Nb Nb O O O O O O O Li O Li Li Nb Li Li O O O O Li Li Nb Li Li O Li O O O Li Li Nb Nb O O O O O O O Li O Li Li Nb Li O O Li Li O O Li Nb Li Li O Li O O O Li Li Nb Nb O O O O O O O Li O Li Li Nb Li Li O O O O Li Li Nb Li Li O Li O O O Li Li Nb Nb O O O O O O O Li O Li Li Nb Li Li O O O O Li Li Nb Li Li O Li O O O Li Li Nb Nb O O O O O O O Li O Li Li Nb Li O O Li Li O O Li Nb Li Li O Li O O O Li Li Nb Nb O O O O O O O Li O Li Li Nb Li Li O O O O Li Li Nb Li Li O Li O O O Li Li Nb Nb O O O O O O O Li O Li Li Nb Li Li O O O O Li Li Nb Li Li O Li O O O Li Li Nb Nb O O O O O O O Li O Li Li Nb Li O O Li Ga Sr Ga Ga Ga Ga Sr Ga Ga Ga Ga Sr Ga Ga Ga Ga Sr Ga Ga Ga Ga Sr Ga Ga Ga Ga Sr Ga Ga Ga Ga Sr Ga Ga Ga Ga Sr Ga Ga Ga Ga Sr Ga Ga Ga Ga Sr Ga Ga Ga Ga Sr Ga Ga Ga Ga Sr Ga Ga Ga Ga Sr Ga Ga Ga Ga Sr Ga Ga Ga Ga Sr Ga Ga Ga Ga Sr Ga Ga Ga Ga Sr Ga Ga Ga Ga Sr Ga Ga Ga Ga Sr Ga Ga Ga Ga Sr Ga Ga Ga", "substrate_atoms": 288, "positions_from_the_learned_potential_A": [[-7.81, 1.46, 6.91], [-1.61, -0.01, 6.77], [-9.05, 4.89, 6.81], [-10.01, 3.32, 7.03], [-0.62, -1.08, 7.86], [-10.09, 0.56, 8.16], [-5.37, -2.42, 8.19], [-1.67, -2.65, 8.15], [-2.85, -4.1, 8.49], [-8.91, 2.39, 8.16], [-4.2, -0.87, 8.32], [-4.22, -6.01, 8.26], [-3.0, -1.85, 9.59], [-0.71, -3.54, 9.7], [-2.75, -6.84, 9.61], [-5.48, -4.94, 9.67], [-8.85, -0.04, 9.62], [-6.64, -1.56, 9.63], [-4.25, -3.5, 9.61], [-1.83, -5.19, 9.63], [-4.3, -6.03, 10.99], [-4.3, -0.8, 11.1], [-9.0, 2.51, 11.04], [-2.91, -4.14, 11.1], [-1.75, -2.49, 11.09], [-5.33, -2.54, 11.25], [-10.33, 0.91, 11.27], [-0.68, -0.96, 11.29], [-3.15, -1.66, 12.5], [-10.16, 3.31, 12.5], [-9.09, 5.16, 12.51], [-1.76, -0.02, 12.51], [-4.17, -3.43, 12.66], [-1.85, -5.08, 12.66], [-5.34, -0.11, 12.67], [-7.97, 1.76, 12.67], [-3.09, -4.38, 13.87], [-5.48, -2.48, 13.92], [-10.16, 0.83, 13.92], [-4.17, -5.9, 14.08], [-0.51, -0.72, 14.11], [-4.17, -0.91, 14.12], [-9.12, 2.59, 14.12], [-1.86, -2.63, 14.19], [-7.89, 1.55, 15.54], [-5.56, -0.1, 15.54], [-10.02, 3.41, 15.54], [-3.09, -1.49, 15.54], [-4.06, -3.41, 15.54], [-1.86, -4.97, 15.54], [-1.85, -0.09, 15.54], [-9.12, 5.06, 15.54], [-1.86, -2.63, 16.89], [-9.12, 2.59, 16.96], [-4.17, -0.91, 16.96], [-0.51, -0.72, 16.97], [-4.17, -5.9, 17.0], [-10.16, 0.83, 17.15], [-5.48, -2.48, 17.15], [-3.09, -4.38, 17.21], [-7.97, 1.76, 18.41], [-5.34, -0.11, 18.41], [-1.85, -5.08, 18.42], [-4.17, -3.43, 18.42], [-1.76, -0.02, 18.57], [-9.09, 5.16, 18.57], [-10.16, 3.31, 18.58], [-3.15, -1.66, 18.58], [-0.68, -0.96, 19.77], [-10.34, 0.9, 19.77], [-5.32, -2.54, 19.77], [-1.75, -2.48, 20.0], [-2.91, -4.14, 19.97], [-9.01, 2.51, 20.03], [-4.29, -0.8, 20.02], [-4.3, -6.04, 20.11], [-3.05, -1.85, 21.47], [-0.74, -3.56, 21.35], [-5.17, -0.02, 21.49], [-5.46, -4.91, 21.4], [-8.88, -0.02, 21.47], [-6.67, -1.54, 21.47], [-4.24, -3.49, 21.48], [-1.87, -5.19, 21.53], [-4.34, -6.06, 22.83], [-4.24, -0.89, 22.79], [-8.92, 2.44, 22.88], [-2.91, -4.1, 22.75], [-1.68, -2.6, 22.88], [-5.44, -2.43, 22.8], [-10.14, 0.66, 22.8], [-0.68, -1.03, 23.13], [-10.1, 3.3, 23.97], [-9.03, 4.91, 24.32], [-1.62, 0.0, 24.28], [-7.75, 1.57, 24.27], [-2.98, -12.19, 6.91], [-6.44, -6.84, 6.77], [-4.22, -8.76, 6.81], [-5.18, -10.33, 7.03], [-5.44, -7.91, 7.86], [-2.85, 0.56, 8.16], [-7.78, 4.41, 8.19], [-6.49, -9.48, 8.15], [-5.26, 2.72, 8.49], [-4.09, -11.26, 8.16], [-9.03, -7.69, 8.32], [-6.63, 0.81, 8.26], [-7.83, -8.68, 9.59], [-5.54, -10.37, 9.7], [-5.17, -0.02, 9.61], [-7.89, 1.89, 9.67], [-1.61, -0.04, 9.62], [-9.05, 5.27, 9.63], [-6.66, 3.33, 9.61], [-4.24, 1.63, 9.63], [-6.71, 0.8, 10.99], [-9.13, -7.62, 11.1], [-4.18, -11.14, 11.04], [-5.33, 2.68, 11.1], [-6.58, -9.32, 11.09], [-7.74, 4.29, 11.25], [-3.09, 0.91, 11.27], [-5.51, -7.79, 11.29], [-7.97, -8.48, 12.5], [-5.34, -10.34, 12.5], [-4.26, -8.49, 12.51], [-6.58, -6.85, 12.51], [-6.58, 3.39, 12.66], [-4.26, 1.75, 12.66], [-10.16, -6.93, 12.67], [-3.15, -11.89, 12.67], [-5.51, 2.45, 13.87], [-7.89, 4.34, 13.92], [-2.92, 0.83, 13.92], [-6.58, 0.93, 14.08], [-5.34, -7.55, 14.11], [-9.0, -7.73, 14.12], [-4.29, -11.06, 14.12], [-6.69, -9.46, 14.19], [-3.07, -12.1, 15.54], [-10.39, -6.93, 15.54], [-5.2, -10.24, 15.54], [-7.92, -8.31, 15.54], [-6.48, 3.41, 15.54], [-4.28, 1.86, 15.54], [-6.67, -6.91, 15.54], [-4.29, -8.6, 15.54], [-6.69, -9.46, 16.89], [-4.29, -11.06, 16.96], [-9.0, -7.73, 16.96], [-5.34, -7.55, 16.97], [-6.58, 0.93, 17.0], [-2.92, 0.83, 17.15], [-7.89, 4.34, 17.15], [-5.51, 2.45, 17.21], [-3.15, -11.89, 18.41], [-10.16, -6.93, 18.41], [-4.26, 1.75, 18.42], [-6.58, 3.39, 18.42], [-6.58, -6.85, 18.57], [-4.26, -8.49, 18.57], [-5.34, -10.34, 18.58], [-7.97, -8.48, 18.58], [-5.51, -7.79, 19.76], [-3.1, 0.92, 19.79], [-7.74, 4.26, 19.77], [-6.58, -9.32, 19.99], [-5.33, 2.68, 19.97], [-4.17, -11.15, 20.09], [-9.12, -7.63, 20.03], [-6.7, 0.8, 20.1], [-7.88, -8.7, 21.44], [-5.58, -10.36, 21.35], [-10.02, -6.83, 21.46], [-7.88, 1.89, 21.39], [-1.62, -0.04, 21.51], [-9.06, 5.26, 21.46], [-6.66, 3.33, 21.48], [-4.24, 1.63, 21.52], [-6.68, 0.8, 22.82], [-9.1, -7.7, 22.84], [-4.03, -11.19, 23.01], [-5.3, 2.68, 22.71], [-6.51, -9.43, 22.86], [-7.89, 4.31, 22.77], [-2.95, 0.62, 22.99], [-5.55, -7.83, 23.1], [-5.32, -10.3, 24.03], [-4.27, -8.61, 24.34], [-6.71, -6.9, 24.19], [-2.83, -12.2, 24.28], [-5.39, -5.37, 6.91], [-8.85, -0.01, 6.77], [-6.63, -1.94, 6.81], [-7.59, -3.51, 7.03], [-7.86, -1.08, 7.86], [-7.67, -6.27, 8.16], [-2.96, -9.24, 8.19], [-8.91, -2.65, 8.15], [-10.09, -4.1, 8.49], [-6.5, -4.43, 8.16], [-1.79, -7.69, 8.32], [-11.46, -6.01, 8.26], [-10.24, -1.85, 9.59], [-7.95, -3.54, 9.7], [-9.99, -6.84, 9.61], [-3.06, -11.77, 9.67], [-6.44, -6.87, 9.62], [-4.23, -8.38, 9.63], [-1.84, -10.32, 9.61], [-9.07, -5.19, 9.63], [-11.53, -6.03, 10.99], [-1.89, -7.62, 11.1], [-6.59, -4.32, 11.04], [-10.15, -4.14, 11.1], [-8.99, -2.49, 11.09], [-2.91, -9.36, 11.25], [-7.92, -5.92, 11.27], [-7.92, -0.96, 11.29], [-10.39, -1.66, 12.5], [-7.75, -3.52, 12.5], [-6.67, -1.66, 12.51], [-9.0, -0.02, 12.51], [-11.41, -3.43, 12.66], [-9.09, -5.08, 12.66], [-2.92, -6.93, 12.67], [-5.56, -5.07, 12.67], [-10.33, -4.38, 13.87], [-3.07, -9.31, 13.92], [-7.75, -6.0, 13.92], [-11.41, -5.9, 14.08], [-7.75, -0.72, 14.11], [-1.76, -7.73, 14.12], [-6.71, -4.23, 14.12], [-9.1, -2.63, 14.19], [-5.48, -5.28, 15.54], [-3.15, -6.93, 15.54], [-7.61, -3.41, 15.54], [-10.33, -1.49, 15.54], [-11.3, -3.41, 15.54], [-9.1, -4.97, 15.54], [-9.09, -0.09, 15.54], [-6.71, -1.77, 15.54], [-9.1, -2.63, 16.89], [-6.71, -4.23, 16.96], [-1.76, -7.73, 16.96], [-7.75, -0.72, 16.97], [-11.41, -5.9, 17.0], [-7.75, -6.0, 17.15], [-3.07, -9.31, 17.15], [-10.33, -4.38, 17.21], [-5.56, -5.07, 18.41], [-2.92, -6.93, 18.41], [-9.09, -5.08, 18.42], [-11.41, -3.43, 18.42], [-9.0, -0.02, 18.57], [-6.67, -1.66, 18.57], [-7.75, -3.52, 18.58], [-10.39, -1.66, 18.58], [-7.92, -0.97, 19.77], [-7.91, -5.9, 19.77], [-2.91, -9.38, 19.8], [-8.99, -2.49, 20.0], [-10.16, -4.12, 19.98], [-6.59, -4.32, 20.03], [-1.89, -7.62, 20.03], [-11.52, -6.04, 20.14], [-10.27, -1.84, 21.49], [-7.94, -3.49, 21.37], [-2.78, -6.85, 21.49], [-3.06, -11.73, 21.48], [-6.49, -6.87, 21.45], [-4.26, -8.39, 21.47], [-11.47, -3.5, 21.52], [-9.08, -5.19, 21.5], [-11.47, -6.05, 22.83], [-1.84, -7.67, 22.82], [-6.54, -4.38, 22.87], [-10.07, -4.09, 22.73], [-8.92, -2.54, 22.88], [-2.97, -9.25, 22.97], [-7.72, -6.03, 22.73], [-7.91, -0.99, 23.18], [-7.67, -3.45, 24.02], [-6.64, -1.85, 24.25], [-8.97, 0.08, 24.29], [-5.63, -5.35, 24.31], [-2.58, -0.78, 38.03], [-9.02, -7.75, 37.65], [-2.22, -3.23, 37.64], [-0.15, -0.31, 37.63], [-9.36, 4.01, 37.24], [-11.84, -5.73, 35.38], [-2.48, -0.84, 34.78], [-8.89, 5.46, 34.95], [-0.9, -3.73, 34.94], [-4.0, -11.29, 34.29], [-10.01, 4.5, 32.76], [-11.49, -5.99, 32.14], [-9.41, 2.08, 32.15], [-7.54, 4.71, 32.13], [-2.11, -1.12, 31.53], [-9.32, -7.5, 29.98], [-9.63, 4.24, 29.44], [-1.57, 0.27, 29.38], [-3.24, -2.11, 29.25], [-11.1, -6.16, 29.0], [-2.76, -0.64, 27.02], [-4.31, -11.08, 26.96], [-2.29, -3.17, 26.44], [-0.22, -0.17, 26.95], [-9.46, 4.33, 26.22], [-6.2, -5.9, 38.03], [-10.23, 0.78, 37.65], [-5.84, -8.35, 37.64], [-3.77, -5.43, 37.63], [-3.33, -7.93, 37.24], [-3.4, -4.03, 35.38], [-6.1, -5.96, 34.78], [-2.85, -6.48, 34.95], [-4.52, -8.85, 34.94], [-5.21, -2.76, 34.29], [-3.98, -7.44, 32.76], [-3.04, -4.29, 32.14], [-3.37, -9.87, 32.15], [-1.5, -7.24, 32.13], [-5.73, -6.24, 31.53], [-10.52, 1.02, 29.92], [-3.63, -7.69, 29.39], [-5.13, -4.78, 29.31], [-6.88, -7.22, 29.38], [-2.64, -4.55, 28.75], [-6.37, -5.68, 27.16], [-5.55, -2.34, 26.36], [-6.01, -8.22, 27.0], [-3.82, -5.28, 26.46], [-3.66, -7.84, 26.07], [-7.41, 2.63, 38.03], [-4.19, -11.16, 37.65], [-7.04, 0.18, 37.64], [-4.98, 3.11, 37.63], [-4.54, 0.6, 37.24], [-7.02, -9.15, 35.38], [-7.31, 2.57, 34.78], [-4.06, 2.05, 34.95], [-5.73, -0.32, 34.94], [-8.83, -7.88, 34.29], [-5.19, 1.09, 32.76], [-6.66, -9.4, 32.14], [-4.58, -1.33, 32.15], [-2.71, 1.3, 32.13], [-6.93, 2.29, 31.53], [-4.5, -10.93, 30.07], [-4.79, 0.79, 29.52], [-6.44, 3.73, 29.34], [-8.05, 1.4, 29.3], [-6.37, -9.73, 29.02], [-7.53, 2.92, 27.0], [-8.95, -7.56, 25.27], [-7.01, 0.43, 26.9], [-5.04, 3.36, 26.61], [-4.63, 0.92, 26.21], [-11.03, -2.49, 38.03], [-5.4, -2.63, 37.65], [-10.66, -4.94, 37.64], [-8.6, -2.01, 37.63], [-8.16, -4.52, 37.24], [-8.22, -0.61, 35.38], [-10.93, -2.55, 34.78], [-7.68, -3.07, 34.95], [-9.35, -5.44, 34.94], [-10.03, 0.65, 34.29], [-8.81, -4.03, 32.76], [-7.87, -0.87, 32.14], [-8.2, -6.45, 32.15], [-6.33, -3.82, 32.13], [-10.55, -2.83, 31.53], [-5.69, -2.38, 29.99], [-8.41, -4.34, 29.52], [-10.06, -1.43, 29.31], [-2.03, -10.55, 29.33], [-7.51, -1.11, 28.92], [-11.27, -2.4, 26.95], [-10.24, 0.68, 26.36], [-10.77, -4.94, 26.65], [-8.75, -2.11, 26.9], [-8.37, -4.48, 26.27]], "relaxed_positions_A": [[-7.81, 1.46, 6.91], [-1.61, -0.01, 6.77], [-9.05, 4.89, 6.81], [-10.01, 3.32, 7.03], [-0.62, -1.08, 7.86], [-10.09, 0.56, 8.16], [-5.37, -2.42, 8.19], [-1.67, -2.65, 8.15], [-2.85, -4.1, 8.49], [-8.91, 2.39, 8.16], [-4.2, -0.87, 8.32], [-4.22, -6.01, 8.26], [-3.0, -1.85, 9.59], [-0.71, -3.54, 9.7], [-2.75, -6.84, 9.61], [-5.48, -4.94, 9.67], [-8.85, -0.04, 9.62], [-6.64, -1.56, 9.63], [-4.25, -3.5, 9.61], [-1.83, -5.19, 9.63], [-4.3, -6.03, 10.99], [-4.3, -0.8, 11.1], [-9.0, 2.51, 11.04], [-2.91, -4.14, 11.1], [-1.75, -2.49, 11.09], [-5.33, -2.54, 11.25], [-10.33, 0.91, 11.27], [-0.68, -0.96, 11.29], [-3.15, -1.66, 12.5], [-10.16, 3.31, 12.5], [-9.09, 5.16, 12.51], [-1.76, -0.02, 12.51], [-4.17, -3.43, 12.66], [-1.85, -5.08, 12.66], [-5.34, -0.11, 12.67], [-7.97, 1.76, 12.67], [-3.09, -4.38, 13.87], [-5.48, -2.48, 13.92], [-10.16, 0.83, 13.92], [-4.17, -5.9, 14.08], [-0.51, -0.72, 14.11], [-4.17, -0.91, 14.12], [-9.12, 2.59, 14.12], [-1.86, -2.63, 14.19], [-7.89, 1.55, 15.54], [-5.56, -0.1, 15.54], [-10.02, 3.41, 15.54], [-3.09, -1.49, 15.54], [-4.06, -3.41, 15.54], [-1.86, -4.97, 15.54], [-1.85, -0.09, 15.54], [-9.12, 5.06, 15.54], [-1.86, -2.63, 16.89], [-9.12, 2.59, 16.96], [-4.17, -0.91, 16.96], [-0.51, -0.72, 16.97], [-4.17, -5.9, 17.0], [-10.16, 0.83, 17.15], [-5.48, -2.48, 17.15], [-3.09, -4.38, 17.21], [-7.97, 1.76, 18.41], [-5.34, -0.11, 18.41], [-1.85, -5.08, 18.42], [-4.17, -3.43, 18.42], [-1.76, -0.02, 18.57], [-9.09, 5.16, 18.57], [-10.16, 3.31, 18.58], [-3.15, -1.66, 18.58], [-0.68, -0.95, 19.78], [-10.33, 0.89, 19.83], [-5.33, -2.54, 19.83], [-1.75, -2.49, 19.99], [-2.91, -4.15, 20.01], [-9.01, 2.5, 20.03], [-4.3, -0.8, 20.02], [-4.3, -6.04, 20.09], [-3.05, -1.84, 21.48], [-0.73, -3.55, 21.38], [-5.16, -0.0, 21.5], [-5.47, -4.93, 21.41], [-8.89, -0.02, 21.45], [-6.68, -1.54, 21.45], [-4.25, -3.51, 21.47], [-1.88, -5.19, 21.53], [-4.33, -6.07, 22.8], [-4.28, -0.95, 22.8], [-8.94, 2.45, 22.88], [-2.92, -4.09, 22.78], [-1.7, -2.58, 22.87], [-5.48, -2.48, 22.83], [-10.15, 0.68, 22.83], [-0.68, -1.02, 23.12], [-10.11, 3.32, 24.0], [-9.05, 4.94, 24.3], [-1.6, 0.0, 24.29], [-7.73, 1.56, 24.34], [-2.98, -12.19, 6.91], [-6.44, -6.84, 6.77], [-4.22, -8.76, 6.81], [-5.18, -10.33, 7.03], [-5.44, -7.91, 7.86], [-2.85, 0.56, 8.16], [-7.78, 4.41, 8.19], [-6.49, -9.48, 8.15], [-5.26, 2.72, 8.49], [-4.09, -11.26, 8.16], [-9.03, -7.69, 8.32], [-6.63, 0.81, 8.26], [-7.83, -8.68, 9.59], [-5.54, -10.37, 9.7], [-5.17, -0.02, 9.61], [-7.89, 1.89, 9.67], [-1.61, -0.04, 9.62], [-9.05, 5.27, 9.63], [-6.66, 3.33, 9.61], [-4.24, 1.63, 9.63], [-6.71, 0.8, 10.99], [-9.13, -7.62, 11.1], [-4.18, -11.14, 11.04], [-5.33, 2.68, 11.1], [-6.58, -9.32, 11.09], [-7.74, 4.29, 11.25], [-3.09, 0.91, 11.27], [-5.51, -7.79, 11.29], [-7.97, -8.48, 12.5], [-5.34, -10.34, 12.5], [-4.26, -8.49, 12.51], [-6.58, -6.85, 12.51], [-6.58, 3.39, 12.66], [-4.26, 1.75, 12.66], [-10.16, -6.93, 12.67], [-3.15, -11.89, 12.67], [-5.51, 2.45, 13.87], [-7.89, 4.34, 13.92], [-2.92, 0.83, 13.92], [-6.58, 0.93, 14.08], [-5.34, -7.55, 14.11], [-9.0, -7.73, 14.12], [-4.29, -11.06, 14.12], [-6.69, -9.46, 14.19], [-3.07, -12.1, 15.54], [-10.39, -6.93, 15.54], [-5.2, -10.24, 15.54], [-7.92, -8.31, 15.54], [-6.48, 3.41, 15.54], [-4.28, 1.86, 15.54], [-6.67, -6.91, 15.54], [-4.29, -8.6, 15.54], [-6.69, -9.46, 16.89], [-4.29, -11.06, 16.96], [-9.0, -7.73, 16.96], [-5.34, -7.55, 16.97], [-6.58, 0.93, 17.0], [-2.92, 0.83, 17.15], [-7.89, 4.34, 17.15], [-5.51, 2.45, 17.21], [-3.15, -11.89, 18.41], [-10.16, -6.93, 18.41], [-4.26, 1.75, 18.42], [-6.58, 3.39, 18.42], [-6.58, -6.85, 18.57], [-4.26, -8.49, 18.57], [-5.34, -10.34, 18.58], [-7.97, -8.48, 18.58], [-5.51, -7.79, 19.78], [-3.09, 0.92, 19.86], [-7.76, 4.27, 19.83], [-6.59, -9.32, 19.97], [-5.35, 2.67, 20.0], [-4.18, -11.16, 20.11], [-9.11, -7.63, 20.02], [-6.71, 0.79, 20.09], [-7.89, -8.69, 21.47], [-5.59, -10.37, 21.35], [-10.03, -6.83, 21.45], [-7.89, 1.89, 21.41], [-1.57, -0.04, 21.45], [-9.05, 5.24, 21.44], [-6.67, 3.33, 21.48], [-4.32, 1.66, 21.42], [-6.68, 0.8, 22.8], [-9.12, -7.69, 22.84], [-3.93, -11.09, 23.06], [-5.29, 2.66, 22.74], [-6.5, -9.45, 22.85], [-7.89, 4.32, 22.79], [-3.42, -0.18, 24.22], [-5.54, -7.85, 23.13], [-5.35, -10.38, 24.06], [-4.29, -8.58, 24.37], [-6.72, -6.91, 24.18], [-2.81, -12.2, 24.33], [-5.39, -5.37, 6.91], [-8.85, -0.01, 6.77], [-6.63, -1.94, 6.81], [-7.59, -3.51, 7.03], [-7.86, -1.08, 7.86], [-7.67, -6.27, 8.16], [-2.96, -9.24, 8.19], [-8.91, -2.65, 8.15], [-10.09, -4.1, 8.49], [-6.5, -4.43, 8.16], [-1.79, -7.69, 8.32], [-11.46, -6.01, 8.26], [-10.24, -1.85, 9.59], [-7.95, -3.54, 9.7], [-9.99, -6.84, 9.61], [-3.06, -11.77, 9.67], [-6.44, -6.87, 9.62], [-4.23, -8.38, 9.63], [-1.84, -10.32, 9.61], [-9.07, -5.19, 9.63], [-11.53, -6.03, 10.99], [-1.89, -7.62, 11.1], [-6.59, -4.32, 11.04], [-10.15, -4.14, 11.1], [-8.99, -2.49, 11.09], [-2.91, -9.36, 11.25], [-7.92, -5.92, 11.27], [-7.92, -0.96, 11.29], [-10.39, -1.66, 12.5], [-7.75, -3.52, 12.5], [-6.67, -1.66, 12.51], [-9.0, -0.02, 12.51], [-11.41, -3.43, 12.66], [-9.09, -5.08, 12.66], [-2.92, -6.93, 12.67], [-5.56, -5.07, 12.67], [-10.33, -4.38, 13.87], [-3.07, -9.31, 13.92], [-7.75, -6.0, 13.92], [-11.41, -5.9, 14.08], [-7.75, -0.72, 14.11], [-1.76, -7.73, 14.12], [-6.71, -4.23, 14.12], [-9.1, -2.63, 14.19], [-5.48, -5.28, 15.54], [-3.15, -6.93, 15.54], [-7.61, -3.41, 15.54], [-10.33, -1.49, 15.54], [-11.3, -3.41, 15.54], [-9.1, -4.97, 15.54], [-9.09, -0.09, 15.54], [-6.71, -1.77, 15.54], [-9.1, -2.63, 16.89], [-6.71, -4.23, 16.96], [-1.76, -7.73, 16.96], [-7.75, -0.72, 16.97], [-11.41, -5.9, 17.0], [-7.75, -6.0, 17.15], [-3.07, -9.31, 17.15], [-10.33, -4.38, 17.21], [-5.56, -5.07, 18.41], [-2.92, -6.93, 18.41], [-9.09, -5.08, 18.42], [-11.41, -3.43, 18.42], [-9.0, -0.02, 18.57], [-6.67, -1.66, 18.57], [-7.75, -3.52, 18.58], [-10.39, -1.66, 18.58], [-7.92, -0.97, 19.79], [-7.9, -5.91, 19.82], [-2.91, -9.41, 19.87], [-8.99, -2.49, 19.98], [-10.18, -4.15, 20.01], [-6.58, -4.33, 20.02], [-1.9, -7.62, 20.02], [-11.5, -6.04, 20.12], [-10.28, -1.85, 21.49], [-7.94, -3.5, 21.38], [-2.79, -6.86, 21.5], [-3.09, -11.74, 21.53], [-6.5, -6.86, 21.43], [-4.27, -8.39, 21.45], [-11.45, -3.53, 21.47], [-9.07, -5.19, 21.49], [-11.47, -6.06, 22.82], [-1.84, -7.7, 22.81], [-6.55, -4.37, 22.86], [-10.07, -4.08, 22.75], [-8.93, -2.53, 22.86], [-2.94, -9.29, 23.08], [-7.74, -6.04, 22.76], [-7.92, -0.99, 23.2], [-7.71, -3.45, 24.02], [-6.67, -1.85, 24.26], [-8.98, 0.08, 24.29], [-5.72, -5.32, 24.39], [-2.57, -0.76, 38.13], [-9.01, -7.72, 37.74], [-2.21, -3.21, 37.73], [-0.15, -0.28, 37.72], [-9.36, 4.03, 37.33], [-11.84, -5.71, 35.47], [-2.48, -0.82, 34.87], [-8.88, 5.48, 35.04], [-0.9, -3.71, 35.03], [-4.0, -11.27, 34.38], [-10.01, 4.52, 32.85], [-11.48, -5.97, 32.23], [-9.4, 2.1, 32.24], [-7.53, 4.73, 32.23], [-2.1, -1.1, 31.62], [-9.31, -7.45, 30.06], [-9.63, 4.28, 29.55], [-1.56, 0.31, 29.44], [-3.25, -2.04, 29.32], [-11.09, -6.13, 29.03], [-2.83, -0.56, 27.14], [-4.34, -11.04, 27.04], [-2.35, -3.1, 26.46], [-0.28, -0.12, 26.96], [-9.48, 4.36, 26.27], [-6.19, -5.88, 38.13], [-10.22, 0.81, 37.74], [-5.83, -8.33, 37.73], [-3.76, -5.4, 37.72], [-3.33, -7.91, 37.33], [-3.39, -4.0, 35.47], [-6.1, -5.94, 34.87], [-2.85, -6.46, 35.04], [-4.52, -8.83, 35.03], [-5.2, -2.74, 34.38], [-3.97, -7.42, 32.85], [-3.04, -4.26, 32.23], [-3.37, -9.84, 32.24], [-1.5, -7.21, 32.23], [-5.72, -6.22, 31.62], [-10.52, 1.05, 29.98], [-3.63, -7.67, 29.52], [-5.16, -4.76, 29.37], [-6.87, -7.16, 29.44], [-2.66, -4.49, 28.81], [-6.41, -5.64, 27.23], [-5.61, -2.34, 26.49], [-6.04, -8.18, 27.03], [-3.86, -5.23, 26.52], [-3.67, -7.82, 26.16], [-7.4, 2.65, 38.13], [-4.19, -11.14, 37.74], [-7.04, 0.21, 37.73], [-4.97, 3.13, 37.72], [-4.53, 0.62, 37.33], [-7.01, -9.12, 35.47], [-7.3, 2.59, 34.87], [-4.05, 2.07, 35.04], [-5.72, -0.3, 35.03], [-8.82, -7.86, 34.38], [-5.18, 1.11, 32.85], [-6.66, -9.38, 32.23], [-4.58, -1.31, 32.24], [-2.71, 1.32, 32.23], [-6.93, 2.31, 31.62], [-4.5, -10.91, 30.14], [-4.82, 0.84, 29.55], [-6.43, 3.78, 29.39], [-8.06, 1.44, 29.34], [-6.36, -9.65, 29.11], [-7.57, 2.95, 27.06], [-8.97, -7.55, 25.34], [-7.04, 0.45, 26.93], [-5.07, 3.4, 26.75], [-4.68, 0.98, 26.21], [-11.02, -2.47, 38.13], [-5.39, -2.6, 37.74], [-10.66, -4.91, 37.73], [-8.59, -1.99, 37.72], [-8.15, -4.5, 37.33], [-8.22, -0.59, 35.47], [-10.92, -2.53, 34.87], [-7.67, -3.05, 35.04], [-9.34, -5.42, 35.03], [-10.03, 0.67, 34.38], [-8.8, -4.01, 32.85], [-7.86, -0.85, 32.23], [-8.2, -6.43, 32.24], [-6.33, -3.8, 32.23], [-10.55, -2.81, 31.62], [-5.69, -2.34, 30.06], [-8.42, -4.29, 29.56], [-10.07, -1.4, 29.34], [-2.04, -10.52, 29.4], [-7.52, -1.07, 28.98], [-11.29, -2.38, 27.01], [-10.25, 0.75, 26.5], [-10.79, -4.9, 26.68], [-8.76, -2.07, 26.92], [-8.37, -4.45, 26.25]], "largest_force_eV_per_A": 0.061}, "notes_on_the_results": {"warnings": ["Li₃NbO₄'s bare levels, and so the dipole, are those of its partly filled plane, and may be far from a real surface's. So may the line-up, where the crystals hardly bond.", "The joined cell has rearranged, moving an atom of Li in Li₃NbO₄ by 1.6 Å and an atom of Sr in SrGa₄ by 1.4 Å, and another search could end elsewhere.", "The crystals have begun to react or mix, and the values include that. These atoms have lost at least half of their shortest bonds to their own crystal, and are bonded to the other: 1 Li of Li₃NbO₄ (from O to Ga)."]}, "run_times": ["structure search with the learned potential PET-MAD and D3 (388 atoms): 1,024 s on 16 vCPUs (AMD EPYC).", "r²SCAN+rVV10 potentials and edges of a bulk crystal in our DFT code (32 atoms): 9 s on 16 vCPUs (AMD EPYC).", "HSE06 band edges of a bulk crystal in our DFT code (32 atoms): 17 s on 60 vCPUs (AMD EPYC).", "r²SCAN+rVV10 relaxation of a slab in our DFT code, 6 runs (100 to 388 atoms): 302 to 3,749 s each on 16 vCPUs (Intel Xeon).", "r²SCAN+rVV10 single point of a slab in our DFT code, 2 runs (388 atoms): 649 to 809 s each on 60 vCPUs (AMD EPYC, Intel Xeon).", "r²SCAN+rVV10 single point of a slab in our DFT code, 3 runs (100 to 288 atoms): 147 to 513 s each on 16 vCPUs (Intel Xeon)."]}